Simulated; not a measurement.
{"property": "segregation of a dopant, solute or vacancy to a planar fault", "host": "Ti", "host_structure": "hcp", "fault": "top of the slip by 1/3[-1 2 -1 0] on (1 0 -1 0)", "guest": "Ga on a site of Ti", "series": ["Guests on sites of Ti at the top of the slip by 1/3[-1 2 -1 0] on (1 0 -1 0) in hcp Ti"], "definition": "A segregation energy is that of the cell with the guest at a site, less that with it at the reference, 11.1 Å from the fault's middle. A negative one means that the fault binds the guest. The crystal has slipped by 0.35 of the vector, where its energy is highest, so a negative one lowers the barrier to slip.", "method": "r²SCAN, with plane waves and PAW, in a fixed periodic cell of 144 sites, in which the faults lie 23 Å apart and the guest 11.0 Å from its images. The learned potential PET-MAD, which knows no charge, relaxed 15 starts, with the guest or its neighbours pushed off each site. r²SCAN relaxed every atom, from each ideal site, keeping each start's symmetry, with each atomic plane's centre held sideways. The plane waves faded out smoothly about a cutoff of 360 eV, with Gaussian smearing of 0.2 eV, and energies are taken to zero width. It was relaxed on 3×3×1 k-points, and its energy is on 6×6×2. The DFT code's search for lower electronic states ran on each final structure, on the coarser mesh, and included magnetic ones. PBEsol and RPBE repeated the main sites as single points on r²SCAN's structures, at 330 and 330 eV. The structures were scaled by 0.989 for PBEsol and 1.011 for RPBE, which brings the pure host to that functional's own volume. There is no spin–orbit coupling, and no vibration or temperature. Neighbours are listed out to 3.51 Å, or to 1.22 times the nearest one's distance if that is more.", "known_errors": "These segregation energies haven't been checked against measurements. Wider or longer cells, or denser k-meshes, moved the energies of ten substitutional solutes in nonmagnetic elemental metals by 0.005 eV (5%) on average, and at most by 0.02. Larger cells weren't tried in compounds. A search with three times the starts and no symmetry changed one of 13 cases drawn at random, none of them an interstitial, by over 0.01 eV. That was Ni in TiN, by 0.06, which can leave its site in several directions. A metal's expansion is an estimate, corrected by the finer mesh's stress and a guessed stiffness, and can differ by 0.05 Å from its relaxed structure's.", "doubts": ["Some of these results are doubtful; see the notes after them."], "segregation_energy_on_the_site_nearest_the_fault's_middle_eV": {"PBEsol": 0.314, "RPBE": 0.278}, "lowest_site_near_the_fault": {"height_ang": -1.85, "segregation_energy_eV": {"PBEsol": -0.105, "RPBE": -0.164}}, "sites": [{"height_ang": -0.81, "segregation_energy_eV": {"PBEsol": 0.314, "RPBE": 0.278}, "r2SCAN": {"without_the_guest": {"neighbours_ang": "1 Ti at 2.703, 6 Ti at 2.935, 2 Ti at 2.994, 2 Ti at 3.014, 2 Ti at 3.416", "moment_muB": -0.44}, "neighbours_ang": "1 Ti at 2.747, 1 Ti at 2.826, 3 Ti at 2.879, 2 Ti at 2.920, 2 Ti at 2.968, 1 Ti at 2.976, 1 Ti at 3.068", "move_off_the_site_ang": 0.11, "moment_muB": 0.01}}, {"height_ang": -1.85, "segregation_energy_eV": {"PBEsol": -0.105, "RPBE": -0.164}, "r2SCAN": {"without_the_guest": {"neighbours_ang": "1 Ti at 2.703, 2 Ti at 2.801, 2 Ti at 2.898, 6 Ti at 2.935", "moment_muB": 0.41}, "neighbours_ang": "1 Ti at 2.672, 2 Ti at 2.747, 1 Ti at 2.856, 1 Ti at 2.870, 4 Ti at 2.909, 2 Ti at 2.924", "move_off_the_site_ang": 0.04, "moment_muB": 0.01}}, {"height_ang": -3.42, "r2SCAN": {"without_the_guest": {"neighbours_ang": "2 Ti at 2.801, 4 Ti at 2.898, 2 Ti at 2.936, 2 Ti at 2.957, 2 Ti at 2.994", "moment_muB": 0.0}, "neighbours_ang": "2 Ti at 2.784, 4 Ti at 2.837, 2 Ti at 2.882, 1 Ti at 2.891, 1 Ti at 2.902, 1 Ti at 2.928, 1 Ti at 2.993", "move_off_the_site_ang": 0.06, "moment_muB": -0.0}}, {"height_ang": -9.42, "r2SCAN": {"without_the_guest": {"neighbours_ang": "2 Ti at 2.866, 4 Ti at 2.879, 6 Ti at 2.936", "moment_muB": -0.01}, "neighbours_ang": "2 Ti at 2.827, 4 Ti at 2.841, 2 Ti at 2.888, 4 Ti at 2.900", "move_off_the_site_ang": 0.01, "moment_muB": 0.0}}, {"height_ang": 11.1, "role": "the reference", "stands_at_eV": 0.0, "r2SCAN": {"without_the_guest": {"neighbours_ang": "2 Ti at 2.866, 4 Ti at 2.876, 4 Ti at 2.936, 2 Ti at 2.943", "moment_muB": -0.0}, "neighbours_ang": "2 Ti at 2.825, 4 Ti at 2.839, 2 Ti at 2.893, 3 Ti at 2.903, 1 Ti at 2.907", "move_off_the_site_ang": 0.01, "moment_muB": 0.0}}], "clean_fault_r2SCAN": {"energy_mJ_per_m2": 294, "expansion_along_the_normal_ang": 0.18, "volume_for_each_site_ang3": 17.45}, "perfect_crystal_r2SCAN": {"space_group": "P6_3/mmc (194)", "unstrained_cell_to_which_the_indices_refer": {"a_ang": 2.936, "b_ang": 2.936, "c_ang": 4.639, "alpha": 90.0, "beta": 90.0, "gamma": 120.0}, "bulk_modulus_at_fixed_shape_and_sites_GPa": 117}, "structures_r2SCAN": {"about": "The atoms are those nearest the guest, in Å from it, with z along the fault's normal.", "cell_ang": [[5.872, -9.278, 0.0], [5.872, 9.278, 0.0], [0.44, 0.0, 23.067]], "at_a_height_of_-0.81_ang": ["Ga 0.000 0.000 0.000", "Ti 0.535 0.000 2.694", "Ti -2.823 0.000 0.131", "Ti -1.350 0.000 -2.542", "Ti 1.512 2.268 -0.928", "Ti 1.512 -2.268 -0.928", "Ti -1.362 2.364 -1.043", "Ti -1.362 -2.364 -1.043", "Ti -0.964 2.299 1.610", "Ti -0.964 -2.299 1.610", "Ti 1.529 0.000 -2.554", "Ti 3.063 0.000 0.177", "Ti 2.051 2.318 1.773", "Ti 2.051 -2.318 1.773", "Ti -2.452 0.000 2.787", "Ti 0.087 2.339 -3.499", "Ti 0.087 -2.339 -3.499", "Ti 3.490 0.000 2.795", "Ti 0.079 4.630 0.021", "Ti 0.079 -4.630 0.021", "Ti -3.883 -2.324 1.686", "Ti -3.883 2.324 1.686", "Ti 0.512 2.308 4.270", "Ti 0.512 -2.308 4.270", "Ti -4.272 -2.314 -0.965", "Ti -4.272 2.314 -0.965", "Ti -4.289 0.000 -2.528", "Ti -2.837 -2.321 -3.484", "Ti -2.837 2.321 -3.484", "Ti 0.086 0.000 -5.121"], "at_the_reference": ["Ga 0.000 0.000 0.000", "Ti 0.001 -2.295 -1.647", "Ti 0.001 2.295 -1.647", "Ti -1.434 -2.303 0.834", "Ti -1.434 2.303 0.834", "Ti 1.436 -2.303 0.833", "Ti 1.436 2.303 0.833", "Ti 1.421 0.000 2.520", "Ti -1.420 0.000 2.521", "Ti -2.901 0.000 -0.041", "Ti 2.903 0.000 -0.042", "Ti -1.479 0.000 -2.500", "Ti 1.482 0.000 -2.500", "Ti -2.973 -2.347 -1.708", "Ti -2.973 2.347 -1.708", "Ti 2.975 -2.348 -1.708", "Ti 2.975 2.348 -1.708", "Ti 0.001 -2.346 3.446", "Ti 0.001 2.346 3.446", "Ti 0.001 4.617 -0.011", "Ti 0.001 -4.617 -0.011", "Ti -1.463 -2.311 -4.215", "Ti -1.463 2.311 -4.215", "Ti 1.465 -2.311 -4.214", "Ti 1.465 2.311 -4.214", "Ti 4.394 -2.318 0.846", "Ti 4.394 2.318 0.846", "Ti -2.927 -2.316 3.388", "Ti -2.927 2.316 3.388", "Ti 2.929 -2.316 3.388"]}, "notes_on_the_results": {"doubts": ["r²SCAN gave the host's atoms moments of up to 0.68 μB, though it isn't a magnet, and magnetised the fault even without a guest. It tends to overstate metals' magnetism."]}, "run_times": ["r²SCAN relaxation of the perfect crystal, in the DFT code (2 atoms): 17 s on 8 vCPUs (AMD EPYC).", "r²SCAN single points of the perfect crystal, in the DFT code (18 atoms): 259 s on 8 vCPUs (AMD EPYC).", "r²SCAN relaxations and single points along a slip, in the DFT code, 2 runs (18 atoms): 1,032 to 3,156 s each on 16 vCPUs (AMD EPYC).", "a search of a guest's sites and forms on the learned potential PET-MAD (144 atoms): 37 s on 16 vCPUs (Intel Xeon).", "r²SCAN runs of the wide cell without a guest, in the DFT code, 2 runs (144 atoms): 135 to 595 s each on 16 vCPUs (AMD EPYC).", "r²SCAN relaxation and single point of a guest at one site, in the DFT code, 5 runs (144 atoms): 6,655 to 16,146 s each on 32 vCPUs (AMD EPYC 9755, Intel Xeon).", "PBEsol search for the perfect crystal's volume, in the DFT code (2 atoms): 5 s on 8 vCPUs (AMD EPYC).", "PBEsol single points on r²SCAN's structures, in the DFT code, 3 runs (144 atoms): 751 to 1,195 s each on 16 vCPUs (AMD EPYC, Intel Xeon).", "RPBE search for the perfect crystal's volume, in the DFT code (2 atoms): 7 s on 8 vCPUs (AMD EPYC).", "RPBE single points on r²SCAN's structures, in the DFT code, 3 runs (144 atoms): 887 to 2,054 s each on 16 vCPUs (AMD EPYC, AMD EPYC 9755)."]}